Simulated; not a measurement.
{"series": "Pairs of P on a site of N with a defect on a site of Ga in wurtzite GaN, at the charge -1", "what_changes": "the partner", "about": "These values are gathered from the members' own records, and the series may have further members that aren't given here. A pair of members is compared in the methods that have both. The methods disagree on it if two put it in opposite orders, each by more than any stated margin, and it's otherwise too close to tell if one is within that margin. Signs are counted likewise. A percentage is null where the mean size is within the margin. Agreement between methods doesn't show that they're right.", "quantities": [{"quantity": "the relaxation volume with the Fermi level tied to the valence band's edge, in Å³", "methods_and_checks": ["Plane-wave PAW DFT, from supercells' stresses, with each method on its own lattice. Against measurements, and as a share of their mean size, HSE06 missed the volumes of 12 dopants in Si, Ge, GaAs and diamond by 20% on average, the pressure shifts of 16 levels in Si, Ge, GaAs and InP by 19%, and the traceless dipoles of 6 defects in Si and diamond by 26%, with every clear sign right. Most of those levels' shifts are largely the band's own. No other host was checked, and so no oxide or nitride."], "members": [{"member": "Be on a site of Ga", "HSE06": 7.0, "DD-r²SCAN": 7.1, "r²SCAN": 6.9}, {"member": "Ca on a site of Ga", "note": "In the search this pair lay above its separated parts at every Fermi level, so it isn't bound, and would last only while they can't move.", "HSE06": 24.4, "DD-r²SCAN": 24.2, "r²SCAN": 24.3}, {"member": "Cd on a site of Ga", "note": "In the search this pair lay above its separated parts at every Fermi level, so it isn't bound, and would last only while they can't move.", "HSE06": 22.4, "DD-r²SCAN": 22.2, "r²SCAN": 22.3}, {"member": "Fe on a site of Ga", "HSE06": 16.0, "DD-r²SCAN": 15.9, "r²SCAN": 15.3}, {"member": "Li on a site of Ga", "HSE06": 11.8, "DD-r²SCAN": 11.8, "r²SCAN": 11.6}, {"member": "Mg on a site of Ga", "note": "In the search this pair lay above its separated parts at every Fermi level, so it isn't bound, and would last only while they can't move.", "HSE06": 16.8, "DD-r²SCAN": 16.6, "r²SCAN": 16.6}], "agreement": {"margin": 0.7, "all methods": {"on_each_member's_sign": {"agree": 6, "disagree": 0}, "on_each_pair's_order": {"agree": 14, "disagree": 0, "too_close_to_tell": 1}}, "DD-r²SCAN against HSE06": {"on_each_member's_sign": {"agree": 6, "disagree": 0}, "on_each_pair's_order": {"agree": 14, "disagree": 0, "too_close_to_tell": 1}, "mean_difference": -0.1, "mean_absolute_difference_as_percent_of_the_mean_size": 0.8, "mean_absolute_difference_in_changes_between_members_as_percent_of_their_mean_size": 1.8}, "r²SCAN against HSE06": {"on_each_member's_sign": {"agree": 6, "disagree": 0}, "on_each_pair's_order": {"agree": 15, "disagree": 0}, "mean_difference": -0.233, "mean_absolute_difference_as_percent_of_the_mean_size": 1.4, "mean_absolute_difference_in_changes_between_members_as_percent_of_their_mean_size": 2.8}}}]}